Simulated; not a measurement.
{"title": "Cl dissolved in NbC, between its sites and at its vacancies", "series": ["Cl in conducting carbides, at vacancies", "Cl in conducting carbides, between the sites", "Light impurities in NbC, at C vacancies", "Light impurities in NbC, at Nb vacancies", "Light impurities in NbC, between the sites"], "method": "Plane-wave PAW DFT in VASP 6.6.1, in a neutral periodic cell of the ideal crystal, of fixed size, with no spin–orbit coupling. The supercells have no spin, though PBEsol tested the guest's main structures for a moment. The learned potentials PET-OMat-S 1.0 and PET-MAD-S 1.6 proposed structures and shaped the optimiser's steps, and give none of the values. r²SCAN relaxed them with quicker settings: a coarse 2×2×2 k-mesh, a smearing of 0.2 eV, a cutoff of 400 eV, and softer PAW datasets, some with fewer semicore shells. Those also gave the guest's force constants, by central differences with the host held still. Its final energies are single points at 500 eV, with the recommended or harder datasets, on a 5×5×5 mesh in the coarse mesh's density (Harris's energy), extrapolated from a smearing of 0.1 eV to none. For those each structure was given any symmetry that it had within 0.1 Å, and stretched to those datasets' lattice, which was relaxed at 800 eV. r²SCAN+rVV10, PBEsol and RPBE gave single points at those structures on the coarse mesh, stretched to each one's own lattice (for r²SCAN+rVV10 only to first order, by the pressure), and take r²SCAN's correction for the mesh and its force constants. Each relaxed its own gases and elements.", "search": "Each potential relaxed the guest from starts all over the crystal and within 2.8 Å of each vacancy, and shook the lowest forms. Forms with a neighbour of another element in the vacancy, and the guest at that neighbour's site, were also sought. r²SCAN screened the unlike low ones by single points, and relaxed the likeliest. A lower form can be missed, and the guest meets no other defect or guest. Twenty random cases were searched again, harder and from another seed but with the same potentials. They gave no lower interstitial, and one trap that was 0.04 eV lower. ", "definitions": "A solution energy is that of putting one guest atom in the crystal, in the lowest form found, and is positive where that costs energy. It's static unless it has the zero-point energies, of the guest and the gas alone. At a vacancy the guest may take the empty site or lie beside it, and the removed atom joins its own pure element (diamond; body-centred cubic Nb), so those energies are lower in a crystal that is poor in that element, and the sites are not for one equilibrium. A binding energy is that gained when an interstitial guest meets a vacancy that is already there. A solubility is the guests per host atom in equilibrium with 1 bar of each named gas, for an ideal gas and guests that don't meet. Above about −2 it only says how far the guest's activity must fall for the solution to be dilute, and any compound that the guest forms with the host would cap it. Values at a temperature count the guest's own harmonic vibrations and its equivalent places, but not the host's vibrations, expansion, melting or changes of phase, which can be worth a decade or two. A relaxation volume is the defect's swelling of the crystal at a fixed shape: the rise in the cell's pressure times its volume, over the bulk modulus for an even scaling of the perfect crystal. A free crystal's can differ much where the crystal is anisotropic or its atoms shift under pressure, and a small one even in sign. The strain energy is roughly what the even swelling would release, and hasn't been taken off.", "known_errors": "We found no sound measurement for this sort of guest and host, so these values are unchecked. In tests, a still finer mesh moved solution and binding energies by up to 0.07 eV (6%) in eight cases, harder datasets at 600 eV by up to 0.04 eV (1%) in six, and a self-consistent density moved five solution energies by up to 0.03 eV (1%). Seventeen metals' vacancies were within 3% of a second program's. The fine mesh's own correction can be 0.6 eV (20 to 60%), so the other methods, which borrow it, aren't wholly independent. The cell's size wasn't tested. Relaxation volumes come from the coarse mesh, and were up to 12% off for five interstitials, and probably about 20% for copper's vacancy, though one doubtful test gave 50%.", "doubts": ["Some of these results are doubtful; see the notes after them."], "host": {"name": "NbC", "structure": "rock salt", "space_group": "Fm-3m (225)", "r²SCAN lattice constants, Å": [4.479, 4.479, 4.479], "r²SCAN bulk modulus, under a uniform stretch with no relaxation, GPa": 312, "supercell": "128 sites, about 13 Å or more from their images", "formation energy, eV per atom": {"r²SCAN": -0.69, "r²SCAN+rVV10": -0.7, "PBEsol": -0.64, "RPBE": -0.61}, "r²SCAN mean Bader charges, e": {"Nb": 1.81, "C": -1.81}}, "forms": {"as an interstitial": {"solution energy, eV": {"from Cl₂ gas": {"static": {"r²SCAN": 6.64, "r²SCAN+rVV10": 6.53, "PBEsol": 6.63, "RPBE": 6.98}, "with zero-point energies": {"r²SCAN": 6.68, "r²SCAN+rVV10": 6.57, "PBEsol": 6.67, "RPBE": 7.02}}, "from HCl, leaving H₂": {"static": {"r²SCAN": 7.61, "r²SCAN+rVV10": 7.49, "PBEsol": 7.56, "RPBE": 7.89}, "with zero-point energies": {"r²SCAN": 7.62, "r²SCAN+rVV10": 7.5, "PBEsol": 7.57, "RPBE": 7.9}}}, "agreement": "r²SCAN, r²SCAN+rVV10, PBEsol and RPBE put the static solution energy from Cl₂ gas from 6.53 to 6.98 eV, a spread of 7% of r²SCAN's value.", "log₁₀ of the solubility in this form": {"under Cl₂": {"100 °C": {"r²SCAN": -93.6, "r²SCAN+rVV10": -92.2, "PBEsol": -93.7, "RPBE": -98.4}, "400 °C": {"r²SCAN": -53.4, "r²SCAN+rVV10": -52.6, "PBEsol": -53.5, "RPBE": -56.1}, "800 °C": {"r²SCAN": -34.6, "r²SCAN+rVV10": -34.2, "PBEsol": -34.8, "RPBE": -36.4}}, "under HCl and H₂": {"100 °C": {"r²SCAN": -106.9, "r²SCAN+rVV10": -105.4, "PBEsol": -106.5, "RPBE": -110.9}, "400 °C": {"r²SCAN": -61.0, "r²SCAN+rVV10": -60.1, "PBEsol": -60.8, "RPBE": -63.2}, "800 °C": {"r²SCAN": -39.5, "r²SCAN+rVV10": -39.0, "PBEsol": -39.5, "RPBE": -41.0}}}, "r²SCAN's lowest form": {"form": "The guest is on a site of C, 0.22 Å from its centre. An atom of C (2.5 Å from the guest) lies off the sites, or shares one.", "guest's nearest atoms' distances, Å": {"Nb": [2.45, 2.45, 2.46, 2.6, 2.6, 2.69], "C": [2.52, 3.0, 3.02, 3.02, 3.15, 3.15]}, "guest's Bader charge, e": -0.83, "guest's Bader volume, Å³": 14.9, "quanta of the guest's vibrations, meV": [37, 38, 41], "relaxation volume, Å³": 20.7, "strain energy of the fixed cell, eV": 0.28, "atoms around the guest (x y z from it, Å)": "Nb -0.14 -0.11 2.44; Nb 2.44 -0.11 -0.14; Nb -0.14 2.45 -0.14; C -1.26 -1.79 -1.26; Nb -2.59 -0.08 -0.25; Nb -0.25 -0.08 -2.59; Nb 0.08 -2.69 0.08; C 2.12 -0.10 2.12; C -0.13 2.15 2.12; C 2.12 2.15 -0.13; C 2.09 -0.12 -2.36; C -2.36 -0.12 2.09; C -2.37 2.14 -0.14; C -0.14 2.14 -2.37; C 2.20 -2.37 -0.10; C -0.10 -2.37 2.20; C -0.29 -2.36 -2.21; C -2.21 -2.36 -0.29"}, "other low forms": [{"static energy over that form, eV": {"r²SCAN": 0.03, "r²SCAN+rVV10": 0.03, "PBEsol": 0.09, "RPBE": 0.08}, "in r²SCAN": {"form": "The guest is on a site of C, 0.1 Å from its centre. An atom of C (3.0 Å from the guest) lies off the sites, or shares one.", "guest's nearest atoms' distances, Å": {"Nb": [2.52, 2.52, 2.54, 2.56, 2.56, 2.59], "C": [2.94, 2.94, 3.03, 3.16, 3.16, 3.2, 3.22, 3.22, 3.23, 3.23, 3.23, 3.27, 3.27]}, "guest's Bader charge, e": -0.85, "guest's Bader volume, Å³": 15.5, "quanta of the guest's vibrations, meV": [36, 38, 38], "relaxation volume, Å³": 20.9, "strain energy of the fixed cell, eV": 0.29, "atoms around the guest (x y z from it, Å)": "Nb -0.02 0.13 -2.52; Nb 2.52 0.13 0.02; Nb -0.33 -2.49 0.33; Nb -2.55 0.11 0.04; Nb -0.04 0.11 2.55; Nb -0.05 2.59 0.05; C 0.11 -2.10 -2.06; C 2.06 -2.10 -0.11; C 1.11 -2.59 -1.11; C 2.21 0.08 2.26; C -2.26 0.08 -2.21; C 2.26 0.14 -2.26; C 2.21 2.34 0.02; C -0.02 2.34 -2.21; C -2.39 -2.17 0.06; C -0.06 -2.17 2.39; C -2.28 0.11 2.28; C -0.03 2.34 2.28; C -2.28 2.34 0.03"}}, {"static energy over that form, eV": {"r²SCAN": 0.09, "r²SCAN+rVV10": 0.12, "PBEsol": 0.5, "RPBE": 0.24}, "in r²SCAN": {"form": "The guest is on a site of C, 0.12 Å from its centre. Site with no atom of its own within 0.7 Å: C (3.3 Å from the guest). An atom of C (2.5 Å from the guest) lies off the sites, or shares one. An atom of C (3.7 Å from the guest) lies off the sites, or shares one.", "guest's nearest atoms' distances, Å": {"Nb": [2.46, 2.49, 2.52, 2.52, 2.63, 2.65], "C": [2.5, 3.08, 3.12, 3.12, 3.13, 3.13, 3.18]}, "guest's Bader charge, e": -0.81, "guest's Bader volume, Å³": 15.0, "quanta of the guest's vibrations, meV": [35, 38, 42], "relaxation volume, Å³": 23.5, "strain energy of the fixed cell, eV": 0.37, "atoms around the guest (x y z from it, Å)": "Nb 0.00 -0.07 2.46; Nb 0.00 2.49 -0.05; C 0.00 -1.64 -1.88; Nb -2.52 -0.07 -0.10; Nb 2.52 -0.07 -0.10; Nb 0.00 -2.63 -0.03; Nb 0.00 0.24 -2.64; C 0.00 2.18 2.17; C 2.25 -0.08 2.16; C -2.25 -0.08 2.16; C -2.25 2.18 -0.08; C 2.25 2.18 -0.08; C 0.00 -2.33 2.17; C 2.25 -2.33 -0.08; C -2.25 -2.33 -0.08; C -2.26 -0.04 -2.35; C 2.26 -0.04 -2.35; C 0.00 2.31 -2.31"}}]}, "at the C vacancy": {"lone vacancy's formation energy, eV": {"r²SCAN": 0.19, "RPBE": 0.03}, "solution energy, with the making of the vacancy, eV": {"from Cl₂ gas": {"static": {"r²SCAN": 1.89, "r²SCAN+rVV10": 1.75, "PBEsol": 2.07, "RPBE": 2.51}, "with zero-point energies": {"r²SCAN": 1.92, "r²SCAN+rVV10": 1.79, "PBEsol": 2.11, "RPBE": 2.55}}, "from HCl, leaving H₂": {"static": {"r²SCAN": 2.86, "r²SCAN+rVV10": 2.72, "PBEsol": 3.0, "RPBE": 3.42}, "with zero-point energies": {"r²SCAN": 2.87, "r²SCAN+rVV10": 2.73, "PBEsol": 3.01, "RPBE": 3.43}}}, "binding energy, eV": {"static": {"r²SCAN": 4.94, "r²SCAN+rVV10": 5.05, "PBEsol": 4.7, "RPBE": 4.5}, "with zero-point energies": {"r²SCAN": 4.94, "r²SCAN+rVV10": 5.05, "PBEsol": 4.7, "RPBE": 4.5}}, "log₁₀ of the vacancies per host atom that would trap half of the guests": {"100 °C": {"r²SCAN": -65.5, "r²SCAN+rVV10": -67.0, "PBEsol": -62.4, "RPBE": -59.7}, "400 °C": {"r²SCAN": -35.6, "r²SCAN+rVV10": -36.5, "PBEsol": -34.1, "RPBE": -32.5}, "800 °C": {"r²SCAN": -21.8, "r²SCAN+rVV10": -22.3, "PBEsol": -20.9, "RPBE": -19.9}}, "in r²SCAN": {"form": "The guest is on a site of C, 0.0 Å from its centre.", "guest's nearest atoms' distances, Å": {"Nb": [2.53, 2.53, 2.53, 2.53, 2.53, 2.53], "C": [3.18, 3.18, 3.18, 3.18, 3.18, 3.18, 3.18, 3.18, 3.18, 3.18, 3.18, 3.18]}, "guest's Bader charge, e": -0.86, "guest's Bader volume, Å³": 15.4, "quanta of the guest's vibrations, meV": [38, 38, 38], "relaxation volume, Å³": 12.3, "strain energy of the fixed cell, eV": 0.1, "atoms around the guest (x y z from it, Å)": "Nb -2.53 0.00 0.00; Nb 0.00 -2.53 0.00; Nb 0.00 0.00 2.53; Nb 0.00 0.00 -2.53; Nb 0.00 2.53 0.00; Nb 2.53 0.00 0.00; C 0.00 2.25 2.25; C 0.00 -2.25 -2.25; C 2.25 0.00 2.25; C 2.25 -2.25 0.00; C -2.25 0.00 -2.25; C -2.25 2.25 0.00; C 2.25 2.25 0.00; C 2.25 0.00 -2.25; C 0.00 2.25 -2.25; C -2.25 -2.25 0.00; C -2.25 0.00 2.25; C 0.00 -2.25 2.25"}}, "at the Nb vacancy": {"lone vacancy's formation energy, eV": {"r²SCAN": 4.51, "r²SCAN+rVV10": 4.71, "PBEsol": 5.09, "RPBE": 4.35}, "solution energy, with the making of the vacancy, eV": {"from Cl₂ gas": {"static": {"r²SCAN": 6.08, "r²SCAN+rVV10": 6.04, "PBEsol": 6.21, "RPBE": 6.3}, "with zero-point energies": {"r²SCAN": 6.12, "r²SCAN+rVV10": 6.08, "PBEsol": 6.25, "RPBE": 6.34}}, "from HCl, leaving H₂": {"static": {"r²SCAN": 7.06, "r²SCAN+rVV10": 7.01, "PBEsol": 7.15, "RPBE": 7.21}, "with zero-point energies": {"r²SCAN": 7.06, "r²SCAN+rVV10": 7.02, "PBEsol": 7.16, "RPBE": 7.22}}}, "binding energy, eV": {"static": {"r²SCAN": 5.06, "r²SCAN+rVV10": 5.19, "PBEsol": 5.51, "RPBE": 5.02}, "with zero-point energies": {"r²SCAN": 5.06, "r²SCAN+rVV10": 5.2, "PBEsol": 5.51, "RPBE": 5.02}}, "agreement": "r²SCAN, r²SCAN+rVV10, PBEsol and RPBE put the static binding energy from 5.02 to 5.51 eV, a spread of 10% of r²SCAN's value.", "log₁₀ of the vacancies per host atom that would trap half of the guests": {"100 °C": {"r²SCAN": -68.5, "r²SCAN+rVV10": -70.4, "PBEsol": -74.8, "RPBE": -68.2}, "400 °C": {"r²SCAN": -38.0, "r²SCAN+rVV10": -39.0, "PBEsol": -41.5, "RPBE": -37.9}, "800 °C": {"r²SCAN": -23.8, "r²SCAN+rVV10": -24.5, "PBEsol": -26.1, "RPBE": -23.8}}, "in r²SCAN": {"form": "The guest is on a site of C, 0.14 Å from its centre. Site with no atom of its own within 0.7 Å: Nb (2.1 Å from the guest). An atom of C (2.8 Å from the guest) lies off the sites, or shares one.", "guest's nearest atoms' distances, Å": {"Nb": [2.51, 2.51, 2.52, 2.52, 2.62], "C": [2.79, 2.84, 2.84, 3.12, 3.12, 3.16, 3.18, 3.18, 3.22]}, "guest's Bader charge, e": -0.78, "guest's Bader volume, Å³": 15.9, "quanta of the guest's vibrations, meV": [28, 41, 42], "relaxation volume, Å³": 7.2, "strain energy of the fixed cell, eV": 0.03, "atoms around the guest (x y z from it, Å)": "Nb 0.08 2.50 0.02; Nb 0.08 -0.02 -2.50; Nb 0.09 -0.02 2.52; Nb 0.09 -2.52 0.02; Nb 2.62 -0.01 0.01; C -2.65 -0.60 0.60; C -2.11 -0.06 1.89; C -2.11 -1.89 0.06; C -2.09 2.32 0.01; C -2.09 -0.01 -2.32; C 0.14 2.23 -2.23; C 0.13 2.23 2.27; C 0.13 -2.27 -2.23; C 0.14 -2.28 2.28; C 2.38 -0.02 -2.23; C 2.38 2.23 0.02; C 2.35 -2.27 0.02; C 2.35 -0.02 2.27"}}}, "notes_on_the_results": {"doubts": ["The fixed cell holds 0.28 eV of strain with the lowest interstitial, and in a larger one its energy would probably be lower by half of that or more."]}, "run_times": ["a perfect crystal, relaxed in r²SCAN in VASP, 4 runs (1 to 2 atoms): 56 to 140 s each on 32 vCPUs (AMD EPYC, Intel Xeon).", "a perfect crystal, relaxed in PBEsol in VASP, 3 runs (1 to 2 atoms): 43 to 53 s each on 32 vCPUs (AMD EPYC, Intel Xeon).", "a perfect crystal, relaxed in RPBE in VASP, 3 runs (1 to 2 atoms): 35 to 64 s each on 32 vCPUs (AMD EPYC, Intel Xeon).", "a perfect crystal, relaxed in r²SCAN+rVV10 in VASP, 3 runs (1 to 2 atoms): 68 to 127 s each on 32 vCPUs (AMD EPYC).", "a reference gas, relaxed in r²SCAN in VASP, with its vibrations, 3 runs (2 atoms): 197 to 272 s each on 16 vCPUs (AMD EPYC).", "a reference gas, relaxed in PBEsol in VASP, with its vibrations, 3 runs (2 atoms): 118 to 195 s each on 16 vCPUs (AMD EPYC).", "a reference gas, relaxed in RPBE in VASP, with its vibrations, 3 runs (2 atoms): 90 to 118 s each on 16 vCPUs (AMD EPYC).", "a reference gas, relaxed in r²SCAN+rVV10 in VASP, with its vibrations, 3 runs (2 atoms): 550 to 918 s each on 16 vCPUs (AMD EPYC).", "single points in r²SCAN and r²SCAN+rVV10 in VASP, with Bader charges by critic2, and r²SCAN's levels on the fine mesh, 9 runs (127 to 129 atoms): 2,952 to 12,862 s each on 32 vCPUs (AMD EPYC).", "a PBEsol single point in VASP, on the coarse mesh, 9 runs (127 to 129 atoms): 793 to 1,488 s each on 16 vCPUs (AMD EPYC, Intel Xeon).", "a RPBE single point in VASP, on the coarse mesh, 9 runs (127 to 129 atoms): 966 to 1,701 s each on 16 vCPUs (AMD EPYC, Intel Xeon).", "a search for forms and paths with the learned potential PET-OMat-S 1.0, which only proposes structures (129 atoms): 2,802 s on 8 vCPUs (AMD EPYC).", "a search for forms and paths with the learned potential PET-MAD-S 1.6, which only proposes structures (129 atoms): 9,663 s on 8 vCPUs (AMD EPYC).", "the choice of the next runs, with any further paths from the learned potential PET-OMat-S 1.0, 7 runs: 10 to 563 s each on 4 vCPUs (AMD EPYC, Intel Xeon).", "a r²SCAN single point in VASP, to screen a proposed structure, 60 runs (127 to 129 atoms): 600 to 1,718 s each on 16 vCPUs (AMD EPYC, Intel Xeon).", "a r²SCAN relaxation in VASP, with the guest's force constants, 8 runs (128 to 129 atoms): 2,312 to 5,408 s each on 32 vCPUs (AMD EPYC, Intel Xeon).", "a r²SCAN search for a saddle in VASP, with the guest's force constants and a descent to its ends (129 atoms): 5,915 s on 32 vCPUs (AMD EPYC).", "PBEsol single points in VASP, with and without spin, 4 runs (128 to 129 atoms): 2,024 to 2,860 s each on 16 vCPUs (AMD EPYC, Intel Xeon).", "a search for single sites' forms with the learned potential PET-MAD-S 1.6, which only proposes structures, 2 runs (127 atoms): 446 to 506 s each on 4 vCPUs (Intel Xeon).", "a search for single sites' forms with the learned potential PET-OMat-S 1.0, which only proposes structures, 2 runs (127 atoms): 286 to 416 s each on 4 vCPUs (Intel Xeon).", "a r²SCAN relaxation in VASP, 2 runs (127 atoms): 3,131 to 4,666 s each on 32 vCPUs (Intel Xeon).", "a search for the guest's forms at a vacancy with the learned potential PET-OMat-S 1.0, which only proposes structures, 4 runs (128 atoms): 91 to 199 s each on 8 vCPUs (AMD EPYC, Intel Xeon).", "a search for the guest's forms at a vacancy with the learned potential PET-MAD-S 1.6, which only proposes structures, 2 runs (128 atoms): 161 to 177 s each on 8 vCPUs (AMD EPYC, Intel Xeon)."]}